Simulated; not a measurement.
{"material": "P6₃/mmc MoS₂(0001) on P4/nmm SnO(001)", "family": "junctions of semiconductors and insulators", "design": {"substrate": "SnO", "film": "MoS2", "fit": 1}, "method": "One abrupt interface between two stoichiometric slabs in vacuum, at 0 K, with the film strained to the substrate. Indices are on the axes of each space group's standard setting. Each crystal was relaxed beforehand in r²SCAN+rVV10 in VASP. The learned potential PET-MAD ranked its faces and endings, and with D3 chose the arrangement, and but for magnetic metals and some other magnets set the film's thinning and inner displacements and each slab's far face, which DFT holds as they are. r²SCAN+rVV10 in our DFT code (PAW, 480 eV, dipole correction) relaxed up to 6 Å on each side of the interface, and the same atoms of each slab alone, for up to three pairs of endings. The values are those of the pair with the highest work of separation less the cost of its two cuts, which is the potential's less what the bare slabs gain in DFT. Band edges are those of the unstrained bulk crystals in HSE06, plus any spin–orbit shift from r²SCAN in VASP, lined up by the atoms' potentials in each slab's middle, and followed to the interface along any field there.", "check_against_measurements": {"summary": "The valence offsets were compared with published measurements on 103 pairs, whatever face was measured, and the conduction offsets on 40, many of them derived from measured gaps. They were 0.91 and 0.93 eV off (root mean square). Half of the valence offsets were within 0.38 eV, but 19 missed by over 1 eV, and the worst by 3.9 eV. Sorted afterwards, those with a face that is said to be made neutral by a partly filled plane, or with a warning of a field, did no better than predicting no change, and those with a gap of over 6 eV were about 1.2 eV off. The work and the dipole are unchecked. About a fifth of the library was added after this comparison: most of its magnets, ordered alloys and semimetals, every crystal of over 24 atoms, and those with Pr, Nd or a noble gas.", "properties": {"valence offset": {"bar": "missed, with a mean error in a change of 0.92 eV, against a bar of 0.35 and 1.76 for predicting no change", "least_change_taken_as_resolved": "0.95 eV"}, "conduction offset": {"bar": "missed, with a mean error in a change of 0.70 eV, against a bar of 0.35 and 1.42 for predicting no change", "least_change_taken_as_resolved": "0.95 eV"}}}, "warnings": ["Nothing tests how far the two crystals would react in time, or whether this interface could be grown. Other faces, endings or oxygen contents can give very different values."], "caution": "Some of these results are doubtful; see the notes after them.", "substrate": {"formula": "SnO", "space_group": "P4/nmm", "lattice_lengths_A": [3.797, 3.797, 4.771], "face": "(001)", "cells_in_the_ending": 1, "outer_planes_before_relaxing": "Sn, O₂ at 1.2 Å, Sn at 2.3 Å", "on_the_relaxed_bare_face": "each element's outermost atom lies at a depth of 0.0 Å for Sn and 1.2 Å for O", "hse06_gap_eV": 0.24, "r2scan_rvv10_gap_without_spin_orbit_coupling_eV": -0.01, "spin_orbit_coupling_included": true, "bare_ionisation_energy_eV": 4.37, "bare_electron_affinity_eV": 4.12}, "film": {"formula": "MoS2", "space_group": "P6_3/mmc", "lattice_lengths_A": [3.175, 3.175, 12.402], "face": "(0001)", "cells_in_the_ending": 1, "outer_planes_before_relaxing": "S, Mo at 1.6 Å", "on_the_relaxed_bare_face": "each element's outermost atom lies at a depth of 0.0 Å for S and 1.6 Å for Mo", "note": "The lattice lengths are the unstrained crystal's, and the bare levels the strained film's.", "hse06_gap_eV": 1.45, "r2scan_rvv10_gap_without_spin_orbit_coupling_eV": 1.01, "spin_orbit_coupling_included": true, "bare_ionisation_energy_eV": 5.71, "bare_electron_affinity_eV": 4.26}, "fit": "5 cells of MoS₂(0001) on 3 of SnO(001), with [1-100] along [110], in 43.3 Å² and 120 atoms; the film is strained by +1.5% and −2.3% in the plane and +0.9% along its normal", "values": {"valence_offset_eV": -1.01, "conduction_offset_eV": 0.19, "work_of_separation_J_per_m2": 0.28, "shortest_distance_across_A": 3.81, "interface_dipole_eV": 0.33, "alignment": "straddling (type I), with the lower conduction edge in SnO and the higher valence edge in SnO"}, "standard_errors": {}, "definitions": {"valence_offset_eV": "The film's valence edge less the substrate's.", "conduction_offset_eV": "The film's conduction edge less the substrate's.", "work_of_separation_J_per_m2": "The energy to part the interface into two relaxed slabs, with the film still strained.", "shortest_distance_across_A": "The shortest distance between an atom of the substrate and one of the film.", "interface_dipole_eV": "How far joining raises the film's levels against the substrate's, from where a common vacuum level puts them."}, "search": ["the learned potential PET-MAD, with D3's dispersion, relaxed 32 placings, and has a work of separation of 0.24 J/m² for this one", "SnO ends, before relaxing and in one cell of its face, in Sn, O₂ at 1.2 Å, Sn at 2.3 Å", "MoS₂ ends, before relaxing and in one cell of its face, in S, Mo at 1.6 Å"], "other_endings": [], "bonding": "shortest distance across 3.81 Å (S–Sn, the film's atom first); contacts within 1.17 times their covalent radii and 0.7 Å of both atoms' shortest: none", "structure": {"cell_A": [[3.797, 3.797, 0.0], [-7.594, 3.797, 0.0], [0.0, 0.0, 60.48]], "symbols": "Sn O O Sn Sn O O Sn Sn O O Sn Sn O O Sn Sn O O Sn Sn O O Sn Sn O O Sn Sn O O Sn Sn O O Sn Sn O O Sn Sn O O Sn Sn O O Sn Sn O O Sn Sn O O Sn Sn O O Sn S Mo S S Mo S S Mo S S Mo S S Mo S S Mo S S Mo S S Mo S S Mo S S Mo S S Mo S S Mo S S Mo S S Mo S S Mo S S Mo S S Mo S S Mo S S Mo S S Mo S", "substrate_atoms": 60, "positions_from_the_learned_potential_A": [[-3.8, 5.7, 6.82], [-3.8, 3.8, 7.98], [-1.9, 5.7, 7.98], [-1.9, 3.8, 9.13], [-3.8, 5.7, 11.72], [-3.8, 3.8, 12.87], [-1.9, 5.7, 12.87], [-1.9, 3.8, 14.02], [-3.8, 5.7, 16.49], [-3.8, 3.8, 17.64], [-1.9, 5.7, 17.64], [-1.9, 3.8, 18.79], [-3.8, 5.7, 21.26], [-3.8, 3.8, 22.41], [-1.9, 5.7, 22.41], [-1.9, 3.8, 23.57], [-3.79, 5.7, 26.16], [-3.78, 3.81, 27.29], [-1.88, 5.71, 27.29], [-1.89, 3.8, 28.47], [-0.0, 1.9, 6.82], [-0.01, 0.0, 7.98], [1.89, 1.9, 7.98], [-5.7, 3.8, 9.13], [-0.0, 1.9, 11.72], [0.0, 0.0, 12.87], [1.9, 1.9, 12.87], [-5.7, 3.8, 14.02], [-0.0, 1.9, 16.49], [0.0, 0.0, 17.64], [1.9, 1.9, 17.64], [-5.7, 3.8, 18.79], [-0.0, 1.9, 21.26], [0.0, 0.0, 22.41], [1.9, 1.9, 22.41], [-5.7, 3.8, 23.57], [-0.01, 1.88, 26.15], [3.79, 3.79, 27.3], [-5.7, 5.69, 27.26], [-5.69, 3.81, 28.47], [-3.8, 1.9, 6.82], [-0.01, 3.8, 7.98], [-1.9, 1.9, 7.98], [1.89, 3.8, 9.13], [-3.8, 1.9, 11.72], [-0.0, 3.8, 12.87], [-1.9, 1.9, 12.87], [1.9, 3.8, 14.02], [-3.8, 1.9, 16.49], [-0.0, 3.8, 17.64], [-1.9, 1.9, 17.64], [1.9, 3.8, 18.79], [-3.8, 1.9, 21.26], [-0.0, 3.8, 22.41], [-1.9, 1.9, 22.41], [1.9, 3.8, 23.57], [-3.79, 1.9, 26.16], [-0.01, 3.78, 27.27], [-1.91, 1.88, 27.3], [1.88, 3.78, 28.46], [-2.7, 1.51, 53.66], [-0.94, 0.99, 52.11], [-2.7, 1.51, 50.55], [-0.94, 0.99, 47.5], [-2.7, 1.51, 45.94], [-0.94, 0.99, 44.38], [-2.71, 1.51, 41.25], [-0.94, 0.99, 39.69], [-2.7, 1.51, 38.13], [-0.94, 0.99, 35.09], [-2.7, 1.5, 33.53], [-0.93, 1.0, 31.98], [-4.98, 3.79, 53.66], [-3.22, 3.27, 52.11], [-4.98, 3.79, 50.55], [-3.21, 3.27, 47.5], [-4.98, 3.79, 45.94], [-3.22, 3.27, 44.38], [-4.98, 3.78, 41.25], [-3.22, 3.27, 39.69], [-4.98, 3.78, 38.13], [-3.22, 3.27, 35.09], [-4.99, 3.78, 33.53], [-3.23, 3.26, 31.98], [-1.94, 4.55, 53.66], [-0.18, 4.03, 52.11], [-1.94, 4.55, 50.55], [-0.18, 4.03, 47.5], [-1.94, 4.55, 45.94], [-0.18, 4.03, 44.38], [-1.95, 4.54, 41.25], [-0.18, 4.03, 39.69], [-1.94, 4.54, 38.13], [-0.18, 4.03, 35.09], [-1.95, 4.54, 33.53], [-0.18, 4.03, 31.98], [0.34, 2.27, 53.66], [-5.5, 5.55, 52.11], [0.34, 2.27, 50.55], [-5.49, 5.55, 47.5], [0.34, 2.27, 45.94], [-5.49, 5.55, 44.38], [0.33, 2.26, 41.25], [-5.5, 5.55, 39.69], [0.33, 2.27, 38.13], [-5.5, 5.55, 35.09], [0.34, 2.27, 33.54], [-5.5, 5.55, 31.98], [-4.22, 6.82, 53.66], [-2.46, 6.31, 52.11], [-4.22, 6.83, 50.55], [-2.46, 6.31, 47.5], [-4.22, 6.83, 45.94], [-2.46, 6.31, 44.38], [-4.22, 6.82, 41.25], [-2.46, 6.31, 39.69], [-4.22, 6.82, 38.13], [-2.46, 6.3, 35.09], [-4.22, 6.82, 33.53], [-2.46, 6.3, 31.98]], "relaxed_positions_A": [[-3.8, 5.7, 6.82], [-3.8, 3.8, 7.98], [-1.9, 5.7, 7.98], [-1.9, 3.8, 9.13], [-3.8, 5.7, 11.72], [-3.8, 3.8, 12.87], [-1.9, 5.7, 12.87], [-1.9, 3.8, 14.02], [-3.8, 5.7, 16.49], [-3.8, 3.8, 17.64], [-1.9, 5.7, 17.64], [-1.9, 3.8, 18.79], [-3.8, 5.7, 21.26], [-3.8, 3.8, 22.41], [-1.9, 5.7, 22.41], [-1.9, 3.8, 23.57], [-3.79, 5.71, 26.09], [-3.77, 3.82, 27.24], [-1.87, 5.72, 27.24], [-1.89, 3.81, 28.4], [-0.0, 1.9, 6.82], [-0.01, 0.0, 7.98], [1.89, 1.9, 7.98], [-5.7, 3.8, 9.13], [0.0, 1.9, 11.72], [0.0, 0.0, 12.87], [1.9, 1.9, 12.87], [-5.7, 3.8, 14.02], [0.0, 1.9, 16.49], [0.0, 0.0, 17.64], [1.9, 1.9, 17.64], [-5.7, 3.8, 18.79], [0.0, 1.9, 21.26], [0.0, 0.0, 22.41], [1.9, 1.9, 22.41], [-5.7, 3.8, 23.57], [-0.01, 1.89, 26.09], [3.79, 3.79, 27.27], [-5.7, 5.69, 27.22], [-5.68, 3.81, 28.4], [-3.8, 1.9, 6.82], [-0.01, 3.8, 7.98], [-1.9, 1.9, 7.98], [1.89, 3.8, 9.13], [-3.8, 1.9, 11.72], [0.0, 3.8, 12.87], [-1.9, 1.9, 12.87], [1.9, 3.8, 14.02], [-3.8, 1.9, 16.49], [0.0, 3.8, 17.64], [-1.9, 1.9, 17.64], [1.9, 3.8, 18.79], [-3.8, 1.9, 21.26], [0.0, 3.8, 22.41], [-1.9, 1.9, 22.41], [1.9, 3.8, 23.57], [-3.79, 1.91, 26.09], [-0.01, 3.79, 27.22], [-1.91, 1.89, 27.26], [1.88, 3.78, 28.4], [-2.69, 1.52, 53.72], [-0.93, 1.0, 52.16], [-2.69, 1.52, 50.6], [-0.93, 1.01, 47.55], [-2.69, 1.52, 46.0], [-0.93, 1.0, 44.44], [-2.7, 1.52, 41.3], [-0.93, 1.0, 39.74], [-2.69, 1.52, 38.18], [-0.95, 0.98, 35.06], [-2.71, 1.5, 33.5], [-0.94, 0.99, 31.95], [-4.97, 3.8, 53.72], [-3.21, 3.28, 52.16], [-4.97, 3.8, 50.6], [-3.21, 3.28, 47.55], [-4.97, 3.8, 46.0], [-3.21, 3.28, 44.44], [-4.97, 3.79, 41.3], [-3.21, 3.28, 39.74], [-4.97, 3.79, 38.18], [-3.23, 3.26, 35.06], [-4.99, 3.77, 33.5], [-3.23, 3.26, 31.94], [-1.93, 4.56, 53.72], [-0.17, 4.04, 52.16], [-1.93, 4.56, 50.6], [-0.17, 4.04, 47.55], [-1.93, 4.56, 46.0], [-0.17, 4.04, 44.44], [-1.94, 4.55, 41.3], [-0.17, 4.04, 39.74], [-1.94, 4.55, 38.18], [-0.19, 4.02, 35.06], [-1.95, 4.53, 33.5], [-0.19, 4.02, 31.94], [0.34, 2.28, 53.72], [-5.49, 5.56, 52.16], [0.35, 2.28, 50.6], [-5.48, 5.56, 47.55], [0.35, 2.28, 46.0], [-5.48, 5.56, 44.44], [0.34, 2.28, 41.3], [-5.49, 5.56, 39.74], [0.34, 2.28, 38.18], [-5.5, 5.54, 35.06], [0.33, 2.26, 33.51], [-5.5, 5.54, 31.94], [-4.21, 6.83, 53.72], [-2.45, 6.32, 52.16], [-4.21, 6.84, 50.6], [-2.45, 6.32, 47.55], [-4.21, 6.84, 46.0], [-2.45, 6.32, 44.44], [-4.21, 6.83, 41.3], [-2.45, 6.32, 39.74], [-4.21, 6.83, 38.18], [-2.47, 6.29, 35.06], [-4.23, 6.81, 33.5], [-2.47, 6.29, 31.94]], "largest_force_eV_per_A": 0.013}, "notes_on_the_results": {"warnings": ["r²SCAN all but closes SnO's gap, so its edges are less sure."]}, "run_times": ["structure search with the learned potential PET-MAD and D3 (120 atoms): 250 s on 16 vCPUs (AMD EPYC).", "r²SCAN+rVV10 potentials and edges of a bulk crystal in our DFT code, 2 runs (4 to 6 atoms): 5 to 7 s each on 16 vCPUs (Intel Xeon).", "HSE06 band edges of a bulk crystal in our DFT code, 2 runs (4 to 6 atoms): 6 to 8 s each on 16 vCPUs (AMD EPYC).", "r²SCAN+rVV10 relaxation of a slab in our DFT code, 3 runs (60 to 120 atoms): 24 to 208 s each on 16 vCPUs (AMD EPYC).", "r²SCAN+rVV10 single point of a slab in our DFT code, 3 runs (60 to 120 atoms): 30 to 150 s each on 16 vCPUs (AMD EPYC)."]}